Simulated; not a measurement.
{"formula": "Rb4PtSi2O7", "space_group": "P-1", "property": "elastic stiffness", "method": {"name": "r²SCAN, from the stresses under strains of about 1% with the atoms relaxed, at 0 K", "program": "dft", "known_error": "In our tests of r²SCAN on semiconductors and insulators without moments, the bulk modulus was typically 6% from the measured one (167 crystals), and the shear modulus 4%, mostly too high (57)."}, "notes": ["The constants are the independent ones, in Voigt's notation, with x along a and y in the plane of a and b.", "The first three moduli are a polycrystal's, as Hill's means of Reuss's and Voigt's bounds, and they give the sound speeds and the Debye temperature. The hydrostatic bulk modulus is a single crystal's, in the limit of zero pressure. The minimum conductivity is Cahill's estimate of what vibrations alone would carry in the same solid fully disordered, at high temperature, and isn't the crystal's.", "An elastically stable crystal can still have unstable vibrations.", "The values leave out spin–orbit coupling.", "The remaining notes are on the crystal's structure and ground state.", "In our tests on compounds of Rh, Ir, Pd, Pt or Au with oxygen or a halogen, the gap in r²SCAN was typically 30 to 50% narrower than HSE06's, which may itself be too wide.", "With spin–orbit coupling a gap in r²SCAN is usually too narrow, so it needn't be nearer the real one than the gap without."], "values": {"bulk_modulus_GPa": 37.3, "shear_modulus_GPa": 16.6, "young_modulus_GPa": 43.4, "poisson_ratio": 0.31, "elastically_stable": true, "elastic_constants_GPa": {"C11": 57.1, "C12": 30.7, "C13": 22.3, "C22": 61.0, "C23": 35.4, "C33": 59.7, "C44": 27.0, "C55": 18.2, "C66": 16.1, "C14": -3.4, "C15": 3.7, "C16": 2.0, "C24": 13.5, "C25": 7.3, "C26": 5.6, "C34": 13.4, "C35": 3.4, "C36": 2.8, "C45": -0.3, "C46": 1.6, "C56": 0.4}, "density_g_per_cm3": 4.41, "hydrostatic_bulk_modulus_GPa": 35.2, "bulk_modulus_bounds_GPa": [35.2, 39.4], "shear_modulus_bounds_GPa": [15.0, 18.2], "universal_anisotropy_index": 1.2, "bulk_over_shear_modulus": 2.25, "young_moduli_along_x_y_z_GPa": [36.0, 28.7, 36.6], "linear_compressibilities_along_x_y_z_per_TPa": [8.57, 9.1, 10.7], "longitudinal_sound_speed_km_per_s": 3.67, "transverse_sound_speed_km_per_s": 1.94, "mean_sound_speed_km_per_s": 2.17, "debye_temperature_K": 242, "minimum_lattice_thermal_conductivity_W_per_m_K": 0.59}, "structure": {"cell": {"a": 6.221, "b": 7.244, "c": 7.199, "alpha": 114.65, "beta": 98.5, "gamma": 107.97}, "sites": [["Rb", "2i", 0.1741, 0.4134, 0.785], ["Rb", "2i", 0.4416, 0.9581, 0.727], ["Pt", "1a", 0, 0, 0], ["Si", "2i", 0.2904, 0.4296, 0.283], ["O", "1h", 0.5, 0.5, 0.5], ["O", "2i", 0.0294, 0.272, 0.2761], ["O", "2i", 0.3054, 0.6471, 0.2712], ["O", "2i", 0.3278, 0.2435, 0.0732]], "relaxed_in": "r²SCAN", "starting_structure": "a guess, made by putting other elements into another crystal's structure, and relaxing or resizing it with learned potentials"}, "ground_state": {"method": "r²SCAN", "program": "dft", "energy_above_hull_meV_per_atom": 2, "magnetic_order": "none"}, "run_times": {"this_property": ["r²SCAN relaxation in a fixed cell for the elastic constants, 13 runs (14 atoms, 80 k-points): from 6 s (2 steps) to 28 s (5 steps) on 16 vCPUs, summing to 4.0 min."]}}